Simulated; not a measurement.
{"material": "Im-3m Mo(110) on Fm-3m BaO(100)", "family": "metals on semiconductors and insulators", "design": {"substrate": "BaO", "film": "Mo", "fit": 1}, "method": "One abrupt interface between two stoichiometric slabs in vacuum, at 0 K, with the film strained to the substrate. Indices are on the axes of each space group's standard setting. Each crystal was relaxed beforehand in r²SCAN+rVV10 in VASP. The learned potential PET-MAD ranked its faces and endings, and with D3 chose the arrangement, and but for magnetic metals and some other magnets set the film's thinning and inner displacements and each slab's far face, which DFT holds as they are. r²SCAN+rVV10 in our DFT code (PAW, 480 eV, dipole correction) relaxed up to 6 Å on each side of the interface, and the same atoms of each slab alone, for up to three pairs of endings. The values are those of the pair with the highest work of separation less the cost of its two cuts, which is the potential's less what the bare slabs gain in DFT. Band edges are those of the unstrained bulk crystals in HSE06, plus any spin–orbit shift from r²SCAN in VASP, lined up by the atoms' potentials in each slab's middle, and followed to the interface along any field there.", "check_against_measurements": {"summary": "The barriers were compared with published measurements on 249 pairs, whatever face was measured and with a pair's two barriers related by its measured gap, and were 0.45 eV off for electrons and 0.53 for holes (root mean square), with the largest misses on wide gaps. Their differences between two substrates under one metal beat predicting none, though for electrons only narrowly without the gaps of over 5 eV, but those between two metals on one substrate didn't: they were 0.44 eV off against 0.38, though 70% of those measured at 0.2 eV or more had the right sign. The works were compared with those of 62 pairs, mostly from liquid drops on ceramics or glass and then raised by 28% (the median by which the solid metals' calculated surface energies exceed their liquids' measured surface tensions), and were 0.76 J/m² too high on average, most of all on nitrides, SiC and diamond, and their differences were worse than predicting none (1.04 against 0.54 J/m²). The dipole is unchecked. Where two metals' barriers were calculated to differ by 0.65 eV or more, the measured difference was typically a third of that, so a ranking of metals is the calculation's, and may not hold in real contacts. The 25 electron barriers that were calculated at 0.6 eV or less, with 1.5 eV or more for holes, were 0.5 eV too low on average. About a fifth of the library was added after this comparison: most of its magnets, ordered alloys and semimetals, every crystal of over 24 atoms, and those with Pr, Nd or a noble gas. Eleven electron barriers with those metals, seven of them Cr's, were then 0.77 eV off, or 0.43 without Cr on BN, which was 2.2 eV too low. Three more were stopped unfinished.", "properties": {"electron barrier": {"bar": "missed, with an error in a change of substrate of 0.63 eV, against a bar of 0.40 and 1.31 for predicting no change", "least_change_taken_as_resolved": "0.65 eV"}, "hole barrier": {"bar": "missed, with an error in a change of substrate of 0.80 eV, against a bar of 0.40 and 1.71 for predicting no change", "least_change_taken_as_resolved": "0.8 eV"}}, "failed": {"a barrier's change between two metals on one substrate": "an error of 0.44 eV, against a bar of 0.40 and 0.38 for predicting no change", "work of separation": "an error in a change of 1.04 J/m², against a bar of 0.45 and 0.54 for predicting no change"}}, "warnings": ["Nothing tests how far the two crystals would react in time, or whether this interface could be grown. Other faces, endings or oxygen contents can give very different values."], "caution": "Some of these results are doubtful; see the notes after them.", "substrate": {"formula": "BaO", "space_group": "Fm-3m", "lattice_lengths_A": [5.516, 5.516, 5.516], "face": "(100)", "cells_in_the_ending": 1, "outer_planes_before_relaxing": "BaO, BaO at 2.8 Å", "on_the_relaxed_bare_face": "each element's outermost atom lies at a depth of 0.0 Å for Ba and 0.1 Å for O", "hse06_gap_eV": 3.23, "r2scan_rvv10_gap_without_spin_orbit_coupling_eV": 2.27, "spin_orbit_coupling_included": true, "bare_ionisation_energy_eV": 4.07, "bare_electron_affinity_eV": 0.84}, "film": {"formula": "Mo", "space_group": "Im-3m", "lattice_lengths_A": [3.149, 3.149, 3.149], "face": "(110)", "cells_in_the_ending": 1, "outer_planes_before_relaxing": "Mo, Mo at 2.2 Å", "note": "The lattice lengths are the unstrained crystal's, and the bare levels the strained film's.", "bare_work_function_eV": 4.75}, "fit": "9 cells of Mo(110) on 4 of BaO(100), with [1-1-1] along [011], in 60.9 Å² and 110 atoms; the film is strained by +1.1% and −4.6% in the plane and +1.2% along its normal", "values": {"electron_barrier_eV": 0.19, "hole_barrier_eV": 3.03, "work_of_separation_J_per_m2": 1.17, "shortest_distance_across_A": 1.92, "interface_dipole_eV": 3.72}, "standard_errors": {"electron_barrier_eV": 0.2, "hole_barrier_eV": 0.2, "interface_dipole_eV": 0.2}, "definitions": {"electron_barrier_eV": "The substrate's conduction edge less the Fermi level.", "hole_barrier_eV": "The Fermi level less the substrate's valence edge.", "work_of_separation_J_per_m2": "The energy to part the interface into two relaxed slabs, with the film still strained.", "shortest_distance_across_A": "The shortest distance between an atom of the substrate and one of the film.", "interface_dipole_eV": "How far joining raises the film's levels against the substrate's, from where a common vacuum level puts them.", "standard_errors": "Rough allowances for tied endings, a field in a slab, charge in r²SCAN's bands or a semimetal's gap on the k-mesh. They aren't statistical, and leave out the method's own error."}, "search": ["the learned potential PET-MAD, with D3's dispersion, relaxed 32 placings, and has a work of separation of 1.30 J/m² for this one", "BaO ends, before relaxing and in one cell of its face, in BaO, BaO at 2.8 Å"], "other_endings": [], "bonding": "shortest distance across 1.92 Å (Mo–O, the film's atom first); contacts within 1.17 times their covalent radii and 0.7 Å of both atoms' shortest: Mo–O 3.3 per nm² at 1.92–1.93 Å, Mo–Ba 16.4 per nm² at 3.32–3.97 Å", "structure": {"cell_A": [[7.801, 0.0, 0.0], [0.0, 7.801, 0.0], [0.0, 0.0, 44.8]], "symbols": "Ba O Ba O Ba O Ba O Ba O Ba O Ba O Ba O Ba O Ba O Ba O Ba O Ba O Ba O Ba O Ba O Ba O Ba O Ba O Ba O Ba O Ba O Ba O Ba O Ba O Ba O Ba O Ba O Mo Mo Mo Mo Mo Mo Mo Mo Mo Mo Mo Mo Mo Mo Mo Mo Mo Mo Mo Mo Mo Mo Mo Mo Mo Mo Mo Mo Mo Mo Mo Mo Mo Mo Mo Mo Mo Mo Mo Mo Mo Mo Mo Mo Mo Mo Mo Mo Mo Mo Mo Mo Mo Mo", "substrate_atoms": 56, "positions_from_the_learned_potential_A": [[7.8, 3.9, 6.92], [1.95, 1.94, 7.05], [1.95, 1.95, 9.65], [7.79, 3.9, 9.59], [-0.0, 3.9, 12.43], [1.95, 1.95, 12.43], [1.95, 1.95, 15.18], [-0.0, 3.9, 15.18], [-0.0, 3.9, 17.94], [1.95, 1.95, 17.94], [1.93, 1.93, 20.67], [0.01, 4.02, 20.82], [0.01, 0.17, 23.66], [1.84, 1.92, 23.18], [7.8, 7.8, 6.92], [1.95, 5.84, 7.05], [1.95, 5.85, 9.65], [7.79, 0.0, 9.59], [0.0, -0.0, 12.43], [1.95, 5.85, 12.43], [1.95, 5.85, 15.18], [0.0, -0.0, 15.18], [0.0, -0.0, 17.94], [1.95, 5.85, 17.94], [1.95, 5.85, 20.64], [7.8, 7.69, 20.82], [7.79, 3.79, 23.62], [2.33, 5.84, 24.25], [3.9, 3.9, 6.92], [5.85, 1.94, 7.05], [5.85, 1.95, 9.65], [3.89, 3.9, 9.59], [3.9, 3.9, 12.43], [5.85, 1.95, 12.43], [5.85, 1.95, 15.18], [3.9, 3.9, 15.18], [3.9, 3.9, 17.94], [5.85, 1.95, 17.94], [5.89, 1.95, 20.68], [3.89, 3.95, 20.81], [3.94, 0.17, 23.56], [5.98, 1.99, 23.18], [3.9, 7.8, 6.92], [5.85, 5.84, 7.05], [5.85, 5.85, 9.65], [3.89, 0.0, 9.59], [3.9, -0.0, 12.43], [5.85, 5.85, 12.43], [5.85, 5.85, 15.18], [3.9, -0.0, 15.18], [3.9, -0.0, 17.94], [5.85, 5.85, 17.94], [5.85, 5.85, 20.64], [3.91, 7.74, 20.83], [3.88, 3.67, 23.53], [5.52, 5.78, 24.24], [6.98, 4.48, 37.88], [0.05, 5.78, 35.71], [6.98, 4.48, 33.46], [0.05, 5.78, 31.24], [6.92, 4.51, 28.97], [0.04, 5.77, 26.87], [0.05, 1.88, 37.88], [0.92, 3.18, 35.71], [0.05, 1.88, 33.46], [0.91, 3.19, 31.22], [0.05, 1.89, 29.0], [0.92, 3.24, 26.86], [4.38, 4.48, 37.88], [5.25, 5.78, 35.71], [4.38, 4.48, 33.46], [5.25, 5.79, 31.23], [4.34, 4.52, 28.91], [5.34, 5.78, 26.11], [5.25, 1.88, 37.88], [6.12, 3.18, 35.71], [5.25, 1.88, 33.46], [6.1, 3.19, 31.22], [5.24, 1.9, 28.98], [6.07, 3.15, 26.85], [6.12, 7.08, 37.88], [6.98, 0.58, 35.71], [6.12, 7.08, 33.46], [6.99, 0.58, 31.22], [6.12, 7.08, 28.98], [6.96, 0.51, 26.88], [1.78, 4.48, 37.88], [2.65, 5.78, 35.71], [1.78, 4.48, 33.46], [2.65, 5.78, 31.23], [1.78, 4.49, 28.98], [2.53, 5.81, 26.11], [2.65, 1.88, 37.88], [3.52, 3.18, 35.71], [2.65, 1.88, 33.46], [3.51, 3.19, 31.21], [2.66, 1.88, 28.99], [3.52, 3.28, 26.84], [3.51, 7.08, 37.88], [4.38, 0.58, 35.71], [3.52, 7.08, 33.46], [4.39, 0.57, 31.22], [3.56, 7.04, 28.92], [4.37, 0.49, 26.84], [0.91, 7.08, 37.88], [1.78, 0.58, 35.71], [0.92, 7.08, 33.46], [1.8, 0.57, 31.22], [0.98, 7.05, 28.97], [1.82, 0.58, 26.88]], "relaxed_positions_A": [[7.8, 3.9, 6.92], [1.95, 1.94, 7.05], [1.95, 1.95, 9.65], [7.79, 3.9, 9.59], [0.0, 3.9, 12.43], [1.95, 1.95, 12.43], [1.95, 1.95, 15.18], [0.0, 3.9, 15.18], [0.0, 3.9, 17.94], [1.95, 1.95, 17.94], [1.93, 1.94, 20.66], [0.01, 4.02, 20.73], [-0.01, 0.13, 23.65], [1.84, 1.89, 23.13], [7.8, 7.8, 6.92], [1.95, 5.84, 7.05], [1.95, 5.85, 9.65], [7.79, 0.0, 9.59], [0.0, 0.0, 12.43], [1.95, 5.85, 12.43], [1.95, 5.85, 15.18], [0.0, 0.0, 15.18], [0.0, 0.0, 17.94], [1.95, 5.85, 17.94], [1.96, 5.85, 20.7], [7.8, 7.67, 20.72], [7.82, 3.77, 23.64], [2.31, 5.84, 24.22], [3.9, 3.9, 6.92], [5.85, 1.94, 7.05], [5.85, 1.95, 9.65], [3.89, 3.9, 9.59], [3.9, 3.9, 12.43], [5.85, 1.95, 12.43], [5.85, 1.95, 15.18], [3.9, 3.9, 15.18], [3.9, 3.9, 17.94], [5.85, 1.95, 17.94], [5.88, 1.94, 20.66], [3.9, 3.94, 20.72], [3.93, 0.17, 23.57], [5.99, 1.98, 23.12], [3.9, 7.8, 6.92], [5.85, 5.84, 7.05], [5.85, 5.85, 9.65], [3.89, 0.0, 9.59], [3.9, 0.0, 12.43], [5.85, 5.85, 12.43], [5.85, 5.85, 15.18], [3.9, 0.0, 15.18], [3.9, 0.0, 17.94], [5.85, 5.85, 17.94], [5.85, 5.84, 20.7], [3.91, 7.74, 20.73], [3.89, 3.67, 23.56], [5.55, 5.79, 24.22], [6.97, 4.5, 37.91], [0.03, 5.8, 35.73], [6.97, 4.5, 33.49], [0.03, 5.8, 31.25], [6.94, 4.52, 28.98], [0.03, 5.8, 26.9], [0.03, 1.9, 37.91], [0.9, 3.2, 35.73], [0.03, 1.9, 33.49], [0.89, 3.21, 31.24], [0.03, 1.9, 29.0], [0.91, 3.2, 26.87], [4.37, 4.5, 37.91], [5.23, 5.8, 35.73], [4.37, 4.5, 33.49], [5.23, 5.8, 31.24], [4.35, 4.55, 28.95], [5.32, 5.81, 26.13], [5.23, 1.9, 37.91], [6.1, 3.2, 35.73], [5.23, 1.9, 33.49], [6.09, 3.21, 31.24], [5.23, 1.91, 29.0], [6.08, 3.2, 26.85], [6.1, 7.1, 37.91], [6.97, 0.6, 35.73], [6.1, 7.1, 33.49], [6.98, 0.6, 31.24], [6.09, 7.1, 29.0], [6.96, 0.61, 26.87], [1.77, 4.5, 37.91], [2.63, 5.8, 35.73], [1.77, 4.5, 33.49], [2.64, 5.8, 31.24], [1.78, 4.5, 29.0], [2.55, 5.81, 26.13], [2.63, 1.9, 37.91], [3.5, 3.2, 35.73], [2.63, 1.9, 33.49], [3.5, 3.21, 31.24], [2.63, 1.89, 29.0], [3.51, 3.25, 26.84], [3.5, 7.1, 37.91], [4.37, 0.6, 35.73], [3.5, 7.1, 33.49], [4.37, 0.6, 31.24], [3.52, 7.06, 28.95], [4.36, 0.56, 26.84], [0.9, 7.1, 37.91], [1.77, 0.6, 35.73], [0.9, 7.1, 33.49], [1.78, 0.6, 31.24], [0.93, 7.08, 28.98], [1.79, 0.6, 26.85]], "largest_force_eV_per_A": 0.042}, "notes_on_the_results": {"known_limit": "Against measurements of liquid metals on crystals with a gap, this method's works of separation did worse than predicting no change. They are those of ideal, clean faces, and can be many times the measured ones, above all on diamond, SiC and nitrides. Our DFT code often warns that a k-mesh, which is shifted off Γ, lacks the crystal's symmetry. For 107 bulk crystals with that warning, the HSE06 gaps were within 0.1 eV of VASP's. Its effect on the slabs is untested. ", "warnings": ["The Fermi level has reached r²SCAN's own conduction band, whose carriers hold it back, so the barriers are less sure. The edges are read just behind the relaxed atoms."]}, "run_times": ["structure search with the learned potential PET-MAD and D3 (110 atoms): 230 s on 16 vCPUs (AMD EPYC).", "r²SCAN+rVV10 potentials and edges of a bulk crystal in our DFT code (2 atoms): 4 s on 16 vCPUs (AMD EPYC).", "HSE06 band edges of a bulk crystal in our DFT code (2 atoms): 5 s on 16 vCPUs (AMD EPYC).", "r²SCAN+rVV10 relaxation of a slab in our DFT code, 3 runs (54 to 110 atoms): 21 to 317 s each on 16 vCPUs (AMD EPYC).", "r²SCAN+rVV10 single point of a slab in our DFT code, 3 runs (54 to 110 atoms): 20 to 276 s each on 16 vCPUs (AMD EPYC, Intel Xeon)."]}